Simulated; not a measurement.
{"formula": "Fr2LiGa3F12", "space_group": "R-3m", "property": "relaxed structure and formation energy", "method": {"name": "r²SCAN", "program": "dft", "known_error": "On oxides and halides in our tests, it missed measured formation enthalpies by 0.07 eV per atom and volumes by 1% on average."}, "notes": ["A learned potential took the relaxation's first steps, and DFT finished it. No distortion of lower symmetry was looked for, except any that an order of spins or orbitals brings, so the crystal may be unstable against one.", "The values with spin–orbit coupling rest on a further run, with no atom moved. All the others leave it out.", "The hull is built from a list of measured and predicted phases of these elements, in the same method. Most of those were relaxed by a learned potential and then loosely by DFT, which in a few left the potential's cell as it was.", "A label such as F1 counts that element's sites, in the structure's order.", "Our list of phases has no other structure of this formula, so none was compared.", "Nearly all the compounds of Fr from which the hull is built are copies of like elements' compounds, so a missing competing phase is likelier than usual.", "Francium has no stable isotope, so this crystal is radioactive.", "The gap of a halide in r²SCAN is typically 25 to 35% too narrow, by our tests."], "values": {"formation_energy_eV_per_atom": -3.03, "energy_above_hull_meV_per_atom": 0, "band_gap_eV": 6.48, "gap_is_direct": false, "least_direct_gap_eV": 6.61, "density_g_per_cm3": 5.47, "volume_Å3_per_atom": 15.0, "magnetic_order": "none", "formation_energy_with_spin_orbit_eV_per_atom": -3.029, "band_gap_with_spin_orbit_eV": 6.47, "least_direct_gap_with_spin_orbit_eV": 6.48, "dimensions_of_bonding": 3, "is_polar": false, "nearest_neighbours_Å": {"Ga–F": 1.82, "Li–F": 2.05, "Fr–F": 3.12}, "neighbours": {"Fr": "18 F (6 at 3.12 to 3.23 and 12 at 3.63 to 3.70 Å)", "Li": "6 F at 2.05 Å [LiF₆ octahedron]", "Ga": "6 F (2 at 1.82 and 4 at 1.93 Å) [GaF₆ octahedron]", "F1": "2 Ga at 1.93 Å (140° apart) and 3 Fr (1 at 3.23, 1 at 3.63 and 1 at 3.70 Å)", "F2": "1 Ga at 1.82 Å, 1 Li at 2.05 Å and 3 Fr (1 at 3.12 and 2 at 3.70 Å)"}, "shortest_distances_of_other_pairs_Å": {"Li–Ga": 3.62, "Ga–Ga": 3.64}, "lowest_mixture_of_other_formulas": [{"formula": "FrGaF4", "space_group": "P-62m", "share_of_atoms": 0.667, "formation_energy_eV_per_atom": -2.993, "structure_is_by_analogy": true}, {"formula": "LiGaF4", "space_group": "P2_1/c", "share_of_atoms": 0.333, "formation_energy_eV_per_atom": -3.013, "structure_is_by_analogy": true}], "energy_above_that_mixture_meV_per_atom": -30}, "structure": {"cell": {"a": 7.274, "c": 17.676}, "sites": [["Fr", "6c", 0, 0, 0.371], ["Li", "3a", 0, 0, 0], ["Ga", "9d", 0.5, 0, 0.5], ["F", "18h", 0.1273, 0.8727, 0.1868], ["F", "18h", 0.1332, 0.8668, 0.9337]], "relaxed_in": "r²SCAN", "before_relaxation": {"source": "a guess, made by putting other elements into another crystal's structure, with its cell estimated from like compounds, by learned potentials and a fit to DFT's volumes", "space_group": "R-3m", "cell": {"a": 7.308, "c": 17.676}, "sites": [["Fr", "6c", 0, 0, 0.3691], ["Li", "3a", 0, 0, 0], ["Ga", "9d", 0.5, 0, 0.5], ["F", "18h", 0.1284, 0.8716, 0.1877], ["F", "18h", 0.1334, 0.8666, 0.9345]]}}, "notes_on_the_results": {"notes": ["Through its 6 F, Li shares corners with 6 Ga. Through its 6 F, Ga shares corners with 2 Li and 4 Ga (Ga–F–Ga 140°). That count leaves out Fr.", "The formation energy is relative to bcc Fr (a calculated form, as the solid has never been made), bcc Li, α-Ga and F₂ molecules.", "The relaxed crystal is itself among the listed phases, one built by analogy with a form of Cs₂LiGa₃F₁₂.", "No moments survive from a start with parallel spins.", "The band gap is indirect, from a point near k = (0.28, 0, 1.28) to Γ. The least direct gap lies at Γ. Here k is in the reciprocal axes of the conventional cell."]}, "run_times": {"relaxation_and_ground_state": ["The learned potential PET-MAD, first guess at the structure, which DFT may not use (18 atoms): 11 s on 4 vCPUs (AMD EPYC).", "r²SCAN single point, 3 runs (18 atoms): from 17 s (3×3×3 k-mesh) to 49 s (50 k-points, spin-polarised) on 4 vCPUs (Intel Xeon), summing to 94 s.", "r²SCAN relaxation (18 atoms, 50 k-points, 7 steps): 90 s on 4 vCPUs (Intel Xeon).", "r²SCAN single point with band energies, 2 runs (18 atoms, 50 k-points): 26 s (bands at 14 k-points) and 42 s (bands at 33 k-points) on 4 vCPUs (Intel Xeon).", "r²SCAN+SOC single point with band energies (18 atoms, 3×3×3 k-mesh, bands at 11 k-points): 32 s on 16 vCPUs (AMD EPYC).", "Together these used 26 vCPU-minutes."]}}